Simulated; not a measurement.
{"formula": "AgB2S4O16", "space_group": "P-1", "property": "band gap", "method": {"name": "HSE06, without phonons or spin–orbit coupling", "program": "dft", "known_error": "We have no test on such magnets, and in our tests on 44 magnetic insulators of 3d metals HSE06 missed the measured gap by 0.7 eV on average."}, "notes": ["The least direct gap is taken within one spin.", "Coordinates of k are in the reciprocal axes of the conventional cell.", "The remaining notes are on the crystal's structure and ground state.", "r²SCAN can choose the wrong magnetic order, or give one to a crystal that really has none."], "caution": "The crystal's structure or ground state is in some doubt; see the notes after the results.", "structure": {"cell": {"a": 5.533, "b": 7.157, "c": 8.347, "alpha": 74.27, "beta": 69.74, "gamma": 85.89}, "sites": [["Ag", "1a", 0, 0, 0], ["B", "2i", 0.1031, 0.2705, 0.4766], ["S", "2i", 0.0865, 0.4361, 0.7351], ["S", "2i", 0.2686, 0.9943, 0.2981], ["O", "2i", 0.0804, 0.0784, 0.2137], ["O", "2i", 0.0769, 0.7063, 0.1082], ["O", "2i", 0.1152, 0.4334, 0.3237], ["O", "2i", 0.1668, 0.7965, 0.429], ["O", "2i", 0.2174, 0.3328, 0.5888], ["O", "2i", 0.2772, 0.5375, 0.7574], ["O", "2i", 0.2793, 0.1198, 0.4172], ["O", "2i", 0.478, 0.0326, 0.8117]], "relaxed_in": "r²SCAN", "starting_structure": "a guess, made by putting other elements into another crystal's structure, and relaxing or resizing it with learned potentials"}, "values": {"band_gap_eV": 2.41, "gap_type": "between opposite spins", "valence_top_at": "Γ", "conduction_bottom_at": "zone-boundary point k = (0.5, 0, 0.5)", "least_direct_gap_eV": 2.55, "least_direct_gap_at": "zone-boundary point k = (0.5, 0, 0.5)", "sizes_of_the_largest_moments_within_atomic_spheres_μB": {"Ag": 0.6}}, "ground_state": {"method": "r²SCAN", "program": "dft", "energy_above_hull_meV_per_atom": 0, "band_gap_eV": 0.99, "magnetic_order": "ferromagnetic", "kind_of_order_is_decided_in_this_method": false}, "notes_on_the_results": {"notes": ["The valence top is in the majority spin, and the conduction bottom in the other.", "The remaining notes are on the crystal's structure and ground state.", "The magnetic order is undecided, since the lowest states are too close to rank with confidence.", "The gap depends on the order: in r²SCAN and on the same k-points, another state, with opposed spins and no net moment, has a gap that is 0.06 eV wider."]}, "run_times": {"this_property": ["HSE06 single point with band energies (23 atoms, 36 k-points, bands at 7 k-points, spin-polarised): 76 s on 16 vCPUs (AMD EPYC)."]}}